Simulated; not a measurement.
{"formula": "Rb2ZrSi3O9", "space_group": "P6_3/m", "property": "Bader charges", "method": {"name": "r²SCAN, with Bader's analysis of the density", "program": "our DFT code", "known_error": "In our tests on over 100 crystals, our DFT code's and VASP's mean charges of an element differed by 0.01 e in the median, and by about 0.3 e at most, in perchlorates, where our DFT code's match a calculation with all the electrons."}, "notes": ["Sites are numbered by element in the order of the structure's list, and are given only where an element's atoms differ by 0.05 e or more.", "A Bader charge is not an oxidation state: in a salt it's usually smaller, and in an alloy it also counts how the atoms share the space.", "Our own script averages the atoms' charges, and gives any maximum of the density on a bond between two like atoms of a non-metal or metalloid to those atoms.", "The remaining notes are on the crystal's structure and ground state.", "The gap in r²SCAN is typically 20 to 30% too narrow, by our tests."], "values": {"mean_charges_e": {"Rb": 0.89, "Zr": 2.8, "Si": 3.33, "O": -1.62}, "charges_of_unlike_sites_e": {"O1": -1.7, "O2": -1.57}, "mean_basin_volumes_Å3": {"Rb": 26.0, "Zr": 10.0, "Si": 2.8, "O": 16.8}}, "structure": {"cell": {"a": 7.065, "c": 10.265}, "sites": [["Rb", "4f", "1/3", "2/3", 0.0589], ["Zr", "2b", 0, 0, 0], ["Si", "6h", 0.3873, 0.1359, 0.25], ["O", "6h", 0.4948, 0.4035, 0.25], ["O", "12i", 0.034, 0.777, 0.6172]], "relaxed_in": "r²SCAN", "starting_structure": "a guess, made by putting other elements into another crystal's structure, and relaxing or resizing it with learned potentials"}, "ground_state": {"method": "r²SCAN", "program": "our DFT code", "energy_above_hull_meV_per_atom": 0, "magnetic_order": "none"}, "run_times": {"this_property": ["Our DFT code, r²SCAN single point with Bader charges (30 atoms, 108 k-points): 17 s on 16 vCPUs (Intel Xeon)."]}}